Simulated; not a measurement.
{"formula": "Ca4Pd3Zn", "space_group": "Pmm2", "property": "Bader charges", "method": {"name": "r²SCAN, with Bader's analysis of the density", "program": "our DFT code", "known_error": "In our tests on over 100 crystals, our DFT code's and VASP's mean charges of an element differed by 0.01 e in the median, and by about 0.3 e at most, in perchlorates, where our DFT code's match a calculation with all the electrons."}, "notes": ["Sites are numbered by element in the order of the structure's list, and are given only where an element's atoms differ by 0.05 e or more.", "A Bader charge is not an oxidation state: in a salt it's usually smaller, and in an alloy it also counts how the atoms share the space.", "Our own script averages the atoms' charges, and gives any maximum of the density on a bond between two like atoms of a non-metal or metalloid to those atoms.", "Electrons between the atoms, as in an electride, count as an atom's unless the density has a maximum there."], "structure": {"cell": {"a": 4.05, "b": 4.363, "c": 10.901}, "sites": [["Ca", "1a", 0, 0, 0], ["Ca", "1b", 0, 0.5, 0.2976], ["Ca", "1c", 0.5, 0, 0.5098], ["Ca", "1d", 0.5, 0.5, 0.7771], ["Pd", "1a", 0, 0, 0.7236], ["Pd", "1b", 0, 0.5, 0.5683], ["Pd", "1c", 0.5, 0, 0.2066], ["Zn", "1d", 0.5, 0.5, 0.0857]], "relaxed_in": "r²SCAN", "starting_structure": "a guess, made by putting other elements into a known structure and scaling its cell"}, "values": {"mean_charges_e": {"Ca": 1.34, "Pd": -1.5, "Zn": -0.84}, "charges_of_unlike_sites_e": {"Pd1": -1.48, "Pd2": -1.47, "Pd3": -1.57}, "mean_basin_volumes_Å3": {"Ca": 15.3, "Pd": 33.9, "Zn": 29.5}}, "ground_state": {"method": "r²SCAN", "program": "our DFT code", "energy_above_hull_meV_per_atom": 42, "magnetic_order": "none"}, "run_times": {"this_property": ["Our DFT code, r²SCAN single point with Bader charges (8 atoms, 432 k-points): 58 s on 4 vCPUs (Intel Xeon)."]}}